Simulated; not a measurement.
{"series": "Sb clusters on bare tetragonal W₂N(001), of the β-Mo₂N type", "what_changes": "the number of atoms", "about": "These values are gathered from the members' own records, and the series may have further members that aren't given here. A pair of members is compared in the methods that have both. The methods disagree on it if two put it in opposite orders, each by more than any stated margin, and it's otherwise too close to tell if one is within that margin. Signs are counted likewise. A percentage is null where the mean size is within the margin. Agreement between methods doesn't show that they're right.", "quantities": [{"quantity": "binding of the last atom, against a lone adatom, in eV", "methods_and_checks": ["Slab DFT in our DFT code, on the lowest flat and heaped clusters that a search with learned potentials and DFT found. Each semilocal method relaxed those, and any hybrid's or VASP's values are single points. A positive binding is a gain. One that breaks or much stretches a bond of the slab counts as reacted, and is used only where no other was found, or where most clusters react. A cluster is heaped if an atom sits on top of others, or stands over 1.2 Å above one and clearly further from the slab, so an upright one counts. Any other is called flat, and can be tilted, puckered or even three-dimensional. Either may be a saddle. This method missed our own marks against measurements. In r²SCAN+rVV10, dimers' binding on metals had a median error of 47% (0.09 eV; always guessing the measured median gives 34%), too strong in 6 of 14, with the right sign in 10 of 11 changes over 0.1 eV. Lone atoms' binding, nearly all on metals, had a median error of 26% (0.53 eV; always guessing the measured median gives 15%), too strong in 21 of 26, with the right sign in 48 of 62 changes over 0.1 eV. Whether the flat cluster of six is the lower gave the observed wetting in 50 of 59 pairs, and wrongly said 'wets' in 9 and 'does not wet' in 0, while guessing that metals alone are wetted gets 50. No nitride, silica or passivated face was among these. The search can miss a form's lowest cluster, and the slab, its mesh or a sheet's cell can be too small. A search of twice the effort from another seed, on 25 random pairs whose surface mostly stays intact, ended over 0.1 eV lower for 8 of 129 structures and as much higher for 1 (by at most 1.2 eV, or 11% of that one's binding against free atoms). It found 6 forms that the first hadn't, and missed 3. With a denser mesh (and a metal one layer thicker) or a wider sheet, the binding per atom of 12 clusters of four against free atoms moved by at most 0.09 eV (2%). Heaped less flat moved by at most 0.11 eV (10% of its mean size), but for one case whose new search missed the lowest heap, by 2.0 eV."], "members": [{"member": "2 atoms", "note": "Its own record lists doubts.", "PBEsol": -2.32, "r²SCAN+rVV10": -2.3, "RPBE": -2.09}, {"member": "3 atoms", "note": "Its own record lists doubts.", "PBEsol": -0.11, "r²SCAN+rVV10": -0.15, "RPBE": -0.17}, {"member": "4 atoms", "note": "Its own record lists doubts.", "PBEsol": -0.17, "r²SCAN+rVV10": -0.22, "RPBE": -0.25}, {"member": "5 atoms", "note": "Its own record lists doubts.", "PBEsol": -0.33, "r²SCAN+rVV10": -0.42, "RPBE": -0.4}, {"member": "6 atoms", "note": "Its own record lists doubts.", "PBEsol": -0.39, "r²SCAN+rVV10": -0.5, "RPBE": -0.5}], "agreement": {"margin": 0.05, "all methods": {"on_each_member's_sign": {"agree": 5, "disagree": 0}, "on_each_pair's_order": {"agree": 10, "disagree": 0}}, "r²SCAN+rVV10 against PBEsol": {"on_each_member's_sign": {"agree": 5, "disagree": 0}, "on_each_pair's_order": {"agree": 10, "disagree": 0}, "mean_difference": -0.054, "mean_absolute_difference_as_percent_of_the_mean_size": 9.3, "mean_absolute_difference_in_changes_between_members_as_percent_of_their_mean_size": 6.7}, "RPBE against PBEsol": {"on_each_member's_sign": {"agree": 5, "disagree": 0}, "on_each_pair's_order": {"agree": 10, "disagree": 0}, "mean_difference": -0.018, "mean_absolute_difference_as_percent_of_the_mean_size": 16.6, "mean_absolute_difference_in_changes_between_members_as_percent_of_their_mean_size": 15.1}}}, {"quantity": "heaped less flat, for the whole cluster (positive if flat is lower), in eV", "methods_and_checks": ["Slab DFT in our DFT code, on the lowest flat and heaped clusters that a search with learned potentials and DFT found. Each semilocal method relaxed those, and any hybrid's or VASP's values are single points. A positive binding is a gain. One that breaks or much stretches a bond of the slab counts as reacted, and is used only where no other was found, or where most clusters react. A cluster is heaped if an atom sits on top of others, or stands over 1.2 Å above one and clearly further from the slab, so an upright one counts. Any other is called flat, and can be tilted, puckered or even three-dimensional. Either may be a saddle. This method missed our own marks against measurements. In r²SCAN+rVV10, dimers' binding on metals had a median error of 47% (0.09 eV; always guessing the measured median gives 34%), too strong in 6 of 14, with the right sign in 10 of 11 changes over 0.1 eV. Lone atoms' binding, nearly all on metals, had a median error of 26% (0.53 eV; always guessing the measured median gives 15%), too strong in 21 of 26, with the right sign in 48 of 62 changes over 0.1 eV. Whether the flat cluster of six is the lower gave the observed wetting in 50 of 59 pairs, and wrongly said 'wets' in 9 and 'does not wet' in 0, while guessing that metals alone are wetted gets 50. No nitride, silica or passivated face was among these. The search can miss a form's lowest cluster, and the slab, its mesh or a sheet's cell can be too small. A search of twice the effort from another seed, on 25 random pairs whose surface mostly stays intact, ended over 0.1 eV lower for 8 of 129 structures and as much higher for 1 (by at most 1.2 eV, or 11% of that one's binding against free atoms). It found 6 forms that the first hadn't, and missed 3. With a denser mesh (and a metal one layer thicker) or a wider sheet, the binding per atom of 12 clusters of four against free atoms moved by at most 0.09 eV (2%). Heaped less flat moved by at most 0.11 eV (10% of its mean size), but for one case whose new search missed the lowest heap, by 2.0 eV."], "members": [{"member": "3 atoms", "note": "Its own record lists doubts.", "PBEsol": 3.1, "r²SCAN+rVV10": 3.27, "RPBE": 2.67}, {"member": "4 atoms", "note": "Its own record lists doubts.", "PBEsol": 3.17, "r²SCAN+rVV10": 3.44, "RPBE": 2.51}, {"member": "5 atoms", "note": "Its own record lists doubts.", "PBEsol": 4.02, "r²SCAN+rVV10": 4.18, "RPBE": 3.57}, {"member": "6 atoms", "note": "Its own record lists doubts.", "PBEsol": 2.08, "r²SCAN+rVV10": 2.19, "RPBE": 1.65}], "agreement": {"margin": 0.05, "all methods": {"on_each_member's_sign": {"agree": 4, "disagree": 0}, "on_each_pair's_order": {"agree": 5, "disagree": 1}}, "r²SCAN+rVV10 against PBEsol": {"on_each_member's_sign": {"agree": 4, "disagree": 0}, "on_each_pair's_order": {"agree": 6, "disagree": 0}, "mean_difference": 0.177, "mean_absolute_difference_as_percent_of_the_mean_size": 5.7, "mean_absolute_difference_in_changes_between_members_as_percent_of_their_mean_size": 8.3}, "RPBE against PBEsol": {"on_each_member's_sign": {"agree": 4, "disagree": 0}, "on_each_pair's_order": {"agree": 5, "disagree": 1}, "mean_difference": -0.493, "mean_absolute_difference_as_percent_of_the_mean_size": 15.9, "mean_absolute_difference_in_changes_between_members_as_percent_of_their_mean_size": 12.1}}}]}